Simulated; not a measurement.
{"formula": "Zr5Au3S", "space_group": "P6_3/mcm", "property": "orbital make-up of the electronic states", "method": {"name": "r²SCAN, with Löwdin's projections of the states", "program": "our DFT code", "known_error": "In our tests on 61 crystals, our DFT code and VASP agreed within 0.05 eV on a centre and 1 point on a share nine times in ten, but another choice of orbitals often changes a share by 10 to 60% of itself, and typically moves a centre by 0.1 eV, or by 0.3 for an early metal's d and 0.7 for a metal's p."}, "notes": ["Our DFT code projects the states on free atoms' orbitals, made orthogonal by Löwdin's method, and our own script averages over energy, so counts and shares are approximate.", "A shell's centre is the mean energy of the middle 80% of its filled states, over all its element's atoms, and its marks are the means around their 10% and 90% points. Its count includes its share of the bonds, so a formally empty shell has one too.", "Energies are from the Fermi level, and states are counted down to −12 eV, or −17 for Zr 4d and S 3p. A shell may have gaps between its marks, so its centre is a mean and needn't be a level. Weight in a distant band can pull a mark far out, and the centre too.", "Densities of states are of both spins, and are converged to about 5%, except beside narrow peaks and in dips. Those at the Fermi level are averaged over about 0.1 eV, so beside a steep edge they take in its tail.", "The rest of the states lies in shells that aren't named, such as most elements' outer s, or in no orbital, as between the atoms. Most metals' empty p shells aren't projected on, so their neighbours' counts and shares take in part of that weight.", "These states are calculated without spin–orbit coupling, which would split Au 5d."], "caution": "The crystal's structure or ground state is in some doubt; see the notes after the results.", "structure": {"cell": {"a": 8.511, "c": 5.611}, "sites": [["Zr", "4d", "1/3", "2/3", 0], ["Zr", "6g", 0.2521, 0, 0.25], ["Au", "6g", 0.5971, 0, 0.25], ["S", "2b", 0, 0, 0]], "relaxed_in": "r²SCAN", "starting_structure": "a guess, made by putting other elements into another crystal's structure, and relaxing or resizing it with learned potentials"}, "values": {"filled_shells": {"Zr 4d": {"electrons_per_atom": 3.1, "centre_eV": -2.17, "lower_mark_eV": -6.0, "upper_mark_eV": -0.2}, "Au 5d": {"electrons_per_atom": 9.5, "centre_eV": -5.23, "lower_mark_eV": -5.9, "upper_mark_eV": -4.2}, "S 3p": {"electrons_per_atom": 4.4, "centre_eV": -5.86, "lower_mark_eV": -7.6, "upper_mark_eV": -3.1}}, "states_at_the_fermi_level_per_eV_per_atom": 0.85, "mean_states_per_eV_per_atom_in_ranges_from_the_fermi_level": {"−1.5 to 0 eV": 0.8, "−0.3 to 0 eV": 0.99, "0 to 0.3 eV": 0.75, "0 to 1.5 eV": 0.78}, "shares_at_the_fermi_level_percent": {"Zr 4d": 80, "Au 5d": 6, "S 3p": 1, "the rest": 13}, "states_at_the_fermi_level_per_eV_per_atom_of_its_element": {"Zr 4d": 1.22, "Au 5d": 0.16, "S 3p": 0.087}}, "ground_state": {"method": "r²SCAN", "program": "our DFT code", "energy_above_hull_meV_per_atom": 0, "magnetic_order": "ferromagnetic", "kind_of_order_is_decided_in_this_method": false}, "notes_on_the_results": {"notes": ["Within 1.5 eV of the Fermi level the density of states, per eV and atom and averaged over about 0.1 eV, is highest (1.04) at −0.20 eV. Within 1.5 eV of the Fermi level it is lowest (0.55) at the lower end of that range.", "The remaining notes are on the crystal's structure and ground state.", "The magnetic order is undecided, since the lowest states are too close to rank with confidence. DFT often gives a metal weak moments that the real one lacks, so this one's may not be real."]}, "run_times": {"this_property": ["Our DFT code, r²SCAN single point with density of states, 2 runs (18 atoms, 972-point k-mesh for the density of states, spin-polarised): 55 s (175 k-points) and 91 s (640 k-points) on 16 vCPUs (AMD EPYC)."]}}